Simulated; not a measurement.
{"material": "P-4m2 AlInP₂(001) [zincblende (100)] on Fm-3m YN(100)", "family": "junctions of semiconductors and insulators", "design": {"substrate": "YN", "film": "AlInP2", "fit": 1}, "method": "One abrupt interface between two stoichiometric slabs in vacuum, at 0 K, with the film strained to the substrate. Indices are on the axes of each space group's standard setting. Each crystal was relaxed beforehand in r²SCAN+rVV10 in VASP. The learned potential PET-MAD ranked its faces and endings, and with D3 chose the arrangement, and but for magnetic metals and some other magnets set the film's thinning and inner displacements and each slab's far face, which DFT holds as they are. r²SCAN+rVV10 in our DFT code (PAW, 480 eV, dipole correction) relaxed up to 6 Å on each side of the interface, and the same atoms of each slab alone, for up to three pairs of endings. The values are those of the pair with the highest work of separation less the cost of its two cuts, which is the potential's less what the bare slabs gain in DFT. A further search with PET-MAD and D3 then tried AlInP₂(001) with endings that keep alternate atoms of a plane, as on a chessboard. Its best pair of endings was relaxed in the same way, with its next if that was within 0.5 J/m², unless the potential put them over 1.5 J/m² behind the first search's best. They're ranked against single points of the first search's leading pair on that build, whose relaxed bare substrate they use where they share it. In that ranking the cuts' costs are from the bare slabs' DFT energies, with the potential's allowance for one face of a slab having relaxed more than the other. Any lead of under 0.4 J/m² then counts as a tie. Band edges are those of the unstrained bulk crystals in HSE06, plus any spin–orbit shift, lined up by the atoms' potentials in each slab's middle, and followed to the interface along any field there. The spin–orbit shifts of YN and AlInP₂ are from r²SCAN in VASP.", "check_against_measurements": {"summary": "The valence offsets were compared with published measurements on 103 pairs, whatever face was measured, and the conduction offsets on 40, many of them derived from measured gaps. They were 0.91 and 0.93 eV off (root mean square). Half of the valence offsets were within 0.38 eV, but 19 missed by over 1 eV, and the worst by 3.9 eV. Sorted afterwards, those with a face that is said to be made neutral by a partly filled plane, or with a warning of a field, did no better than predicting no change, and those with a gap of over 6 eV were about 1.2 eV off. The work and the dipole are unchecked. About a fifth of the library was added after this comparison: most of its magnets, ordered alloys and semimetals, every crystal of over 24 atoms, and those with Pr, Nd or a noble gas.", "properties": {"valence offset": {"bar": "missed, with a mean error in a change of 0.92 eV, against a bar of 0.35 and 1.76 for predicting no change", "least_change_taken_as_resolved": "0.95 eV"}, "conduction offset": {"bar": "missed, with a mean error in a change of 0.70 eV, against a bar of 0.35 and 1.42 for predicting no change", "least_change_taken_as_resolved": "0.95 eV"}}}, "known_limit": "Our DFT code often warns that a k-mesh, which is shifted off Γ, lacks the crystal's symmetry. For 107 bulk crystals with that warning, the HSE06 gaps were within 0.1 eV of VASP's. Its effect on the slabs is untested.", "warnings": ["Under this face, AlInP₂'s ordered cell has planes with unlike shares of In and Al, where a random alloy's are alike. So its bare levels and the values belong to this ordering and ending, and needn't be the alloy's.", "AlInP₂ is a small ordered cell, which stands for a crystal whose mixed atoms are usually disordered. Its gap and band edges may differ from a random one's by a few tenths of an eV.", "Nothing tests how far the two crystals would react in time, or whether this interface could be grown. Other faces, endings or oxygen contents can give very different values."], "caution": "Some of these results are doubtful; see the notes after them.", "substrate": {"formula": "YN", "space_group": "Fm-3m", "lattice_lengths_A": [4.887, 4.887, 4.887], "face": "(100)", "cells_in_the_ending": 1, "outer_planes_before_relaxing": "YN, YN at 2.4 Å", "on_the_relaxed_bare_face": "each element's outermost atom lies at a depth of 0.0 Å for Y and 0.0 Å for N", "hse06_gap_eV": 1.06, "r2scan_rvv10_gap_without_spin_orbit_coupling_eV": 0.55, "spin_orbit_coupling_included": true, "bare_ionisation_energy_eV": 3.99, "bare_electron_affinity_eV": 2.92}, "film": {"formula": "AlInP2", "space_group": "P-4m2", "lattice_lengths_A": [4.0, 4.0, 5.688], "face": "(001)", "cells_in_the_ending": 2, "outer_planes_before_relaxing": "Al, P₂ at 1.3 Å, In₂ at 2.8 Å", "on_the_relaxed_bare_face": "each element's outermost atom lies at a depth of 0.0 Å for Al, 0.1 Å for P and 1.8 Å for In", "note": "The lattice lengths are the unstrained crystal's, and the bare levels the strained film's.", "hse06_gap_eV": 2.19, "r2scan_rvv10_gap_without_spin_orbit_coupling_eV": 1.84, "spin_orbit_coupling_included": true, "bare_ionisation_energy_eV": 5.27, "bare_electron_affinity_eV": 3.08}, "fit": "4 cells of AlInP₂(001) on 5 of YN(100), with [010] along [01-3], in 59.7 Å² and 164 atoms; the film is strained by −3.4% and −3.4% in the plane and +3.6% along its normal", "values": {"valence_offset_eV": 0.42, "conduction_offset_eV": 1.54, "work_of_separation_J_per_m2": 1.71, "shortest_distance_across_A": 1.88, "interface_dipole_eV": 1.7, "alignment": "staggered (type II), with the lower conduction edge in YN and the higher valence edge in AlInP₂"}, "standard_errors": {"work_of_separation_J_per_m2": 0.26, "valence_offset_eV": 0.01, "conduction_offset_eV": 0.01, "interface_dipole_eV": 0.14, "shortest_distance_across_A": 0.17}, "definitions": {"valence_offset_eV": "The film's valence edge less the substrate's.", "conduction_offset_eV": "The film's conduction edge less the substrate's.", "work_of_separation_J_per_m2": "The energy to part the interface into two relaxed slabs, with the film still strained.", "shortest_distance_across_A": "The shortest distance between an atom of the substrate and one of the film.", "interface_dipole_eV": "How far joining raises the film's levels against the substrate's, from where a common vacuum level puts them.", "standard_errors": "Rough allowances for tied endings, a field in a slab, charge in r²SCAN's bands or a semimetal's gap on the k-mesh. They aren't statistical, and leave out the method's own error."}, "search": ["the learned potential PET-MAD, with D3's dispersion, relaxed 32 placings in its first search and 30 more in its further one, and has a work of separation of 1.85 J/m² for the reported placing", "YN ends, before relaxing and in one cell of its face, in YN, YN at 2.4 Å", "AlInP₂(001) is made neutral by a partly filled outer plane, and ends, before relaxing and in 2 cells of its face, in Al, P₂ at 1.3 Å, In₂ at 2.8 Å", "AlInP₂'s indices are on its ordered cell's axes, and its (001) is the (100) face of its parent zincblende"], "other_endings": ["in the same functional, on the earlier build, with AlInP₂ ending in In, P₂ at 1.5 Å, Al₂ at 2.8 Å, which ranks 0.28 J/m² behind: valence offset +0.44 eV, conduction offset +1.56 eV, dipole +1.42 eV and work of separation 1.18 J/m², with a bare ionisation energy of 4.97 eV for AlInP₂ and In–N nearest across (its joined cell's furthest atom, of In, moved 1.49 Å; less sure, for a rearranged joined cell)", "in the potential alone with AlInP₂ ending in P, In₂ at 1.5 Å, from a further search, which ranks 0.77 J/m² behind there; it didn't go on to DFT", "in the potential alone with AlInP₂ ending in P, Al₂ at 1.3 Å, P₂ at 2.6 Å, from a further search, which ranks 1.27 J/m² behind there; it didn't go on to DFT"], "bonding": "shortest distance across 1.88 Å (Al–N, the film's atom first); contacts within 1.17 times their covalent radii and 0.7 Å of both atoms' shortest: Al–N 3.4 per nm² at 1.88–1.89 Å, P–Y 10.1 per nm² at 2.89–3.25 Å", "structure": {"cell_A": [[3.455, 6.911, 0.0], [-6.911, 3.455, 0.0], [0.0, 0.0, 60.48]], "symbols": "Y N Y N Y N Y N Y N Y N Y N Y N Y N Y N Y N Y N Y N Y N Y N Y N Y N Y N Y N Y N Y N Y N Y N Y N Y N Y N Y N Y N Y N Y N Y N Y N Y N Y N Y N Y N Y N Y N Y N Y N Y N Y N Y N Y N Y N Y N Y N Y N Y N Y N Al P P In In P P Al Al P P In In P P Al Al P P In In P P Al Al P P In In P P Al Al P P In In P P Al Al P P In In P P Al Al P P In In P P Al Al P P In In P P Al", "substrate_atoms": 100, "positions_from_the_learned_potential_A": [[-1.73, 5.18, 7.35], [-0.0, 6.91, 7.38], [-3.45, 3.46, 9.73], [-1.73, 5.18, 9.71], [-1.73, 5.18, 12.18], [-0.0, 3.46, 12.18], [-0.0, 6.91, 14.62], [-1.73, 5.18, 14.62], [-1.73, 5.18, 17.07], [-3.46, 6.91, 17.07], [-3.46, 3.46, 19.51], [-1.73, 5.18, 19.51], [-1.73, 5.18, 21.95], [-0.0, 3.46, 21.95], [-3.46, 3.46, 24.4], [-1.73, 5.18, 24.4], [-1.72, 5.18, 26.84], [-3.5, 6.9, 26.86], [-3.42, 3.38, 29.27], [-1.73, 5.18, 29.13], [-1.73, 8.64, 7.35], [-3.46, 3.45, 7.38], [-3.45, 6.91, 9.73], [-1.73, 8.64, 9.71], [-1.73, 8.64, 12.18], [-0.0, 6.91, 12.18], [-3.46, 3.46, 14.62], [-1.73, 8.64, 14.62], [-1.73, 8.64, 17.07], [-3.46, 10.37, 17.07], [-3.46, 6.91, 19.51], [-1.73, 8.64, 19.51], [-1.73, 8.64, 21.95], [-0.0, 6.91, 21.95], [-3.46, 6.91, 24.4], [-1.73, 8.64, 24.4], [-1.73, 8.67, 26.83], [-0.0, 0.0, 26.92], [-3.33, 6.91, 29.26], [-1.7, 8.57, 29.08], [-5.18, 5.18, 7.35], [-3.46, 6.91, 7.38], [-6.91, 3.46, 9.73], [-5.19, 5.18, 9.71], [-5.18, 5.18, 12.18], [-3.46, 3.46, 12.18], [-3.46, 6.91, 14.62], [-5.18, 5.18, 14.62], [-5.18, 5.18, 17.07], [-0.0, 3.46, 17.07], [0.0, 0.0, 19.51], [-5.18, 5.18, 19.51], [-5.18, 5.18, 21.95], [-3.46, 3.46, 21.95], [0.0, 0.0, 24.4], [-5.18, 5.18, 24.4], [-5.18, 5.19, 26.86], [0.03, 3.46, 26.87], [-3.45, 10.36, 29.39], [-5.22, 5.21, 29.44], [1.73, 5.18, 7.35], [3.45, 6.91, 7.38], [0.0, 3.46, 9.73], [1.72, 5.18, 9.71], [1.73, 5.18, 12.18], [-3.46, 6.91, 12.18], [-3.46, 10.37, 14.62], [1.73, 5.18, 14.62], [1.73, 5.18, 17.07], [-0.0, 6.91, 17.07], [-0.0, 3.46, 19.51], [1.73, 5.18, 19.51], [1.73, 5.18, 21.95], [-3.46, 6.91, 21.95], [-0.0, 3.46, 24.4], [1.73, 5.18, 24.4], [1.73, 5.17, 26.87], [0.03, 6.88, 26.87], [-0.13, 3.46, 29.27], [1.76, 5.16, 29.44], [-1.73, 1.73, 7.35], [-0.0, 3.45, 7.38], [0.0, 6.91, 9.73], [-1.73, 1.73, 9.71], [-1.73, 1.73, 12.18], [3.46, 6.91, 12.18], [-0.0, 3.46, 14.62], [-1.73, 1.73, 14.62], [-1.73, 1.73, 17.07], [-3.46, 3.46, 17.07], [-0.0, 6.91, 19.51], [-1.73, 1.73, 19.51], [-1.73, 1.73, 21.95], [3.46, 6.91, 21.95], [-0.0, 6.91, 24.4], [-1.73, 1.73, 24.4], [-1.72, 1.7, 26.83], [-3.49, 3.49, 26.87], [-0.03, 6.98, 29.27], [-1.77, 1.8, 29.08], [-0.85, 2.6, 53.13], [-5.79, 5.08, 53.02], [2.38, 5.31, 53.02], [-1.71, 5.2, 51.35], [-5.17, 6.92, 51.35], [-3.44, 6.06, 49.73], [0.01, 4.33, 49.73], [-0.85, 2.6, 48.4], [-4.3, 4.33, 48.4], [-6.03, 5.19, 47.05], [-4.3, 8.65, 47.05], [-1.71, 5.2, 45.45], [-5.17, 6.92, 45.45], [-3.44, 6.06, 43.85], [0.01, 4.33, 43.85], [-0.85, 2.6, 42.51], [-4.3, 4.33, 42.51], [-6.03, 5.19, 41.16], [-4.3, 8.65, 41.16], [-1.71, 5.2, 39.56], [-5.17, 6.92, 39.56], [-3.44, 6.06, 37.96], [0.01, 4.33, 37.96], [-0.9, 2.63, 36.62], [-4.26, 4.29, 36.62], [-6.07, 5.11, 35.41], [-4.27, 8.72, 35.4], [-1.73, 5.21, 33.51], [1.72, 3.47, 34.0], [-3.42, 6.69, 32.14], [-0.05, 3.72, 32.15], [-5.06, 5.25, 31.31], [-2.57, 7.78, 53.13], [-0.61, 6.81, 53.02], [-2.8, 3.58, 53.02], [-6.89, 3.47, 51.35], [-3.44, 1.74, 51.35], [-1.71, 0.88, 49.73], [-5.17, 2.6, 49.73], [-2.57, 7.78, 48.4], [0.88, 6.06, 48.4], [-0.85, 6.92, 47.05], [-2.57, 3.46, 47.05], [-6.9, 3.47, 45.45], [-3.44, 1.74, 45.45], [-1.71, 0.88, 43.85], [-5.17, 2.6, 43.85], [-2.57, 7.78, 42.51], [0.88, 6.06, 42.51], [-0.85, 6.92, 41.16], [-2.57, 3.46, 41.16], [-6.9, 3.47, 39.56], [-3.44, 1.74, 39.56], [-1.71, 0.88, 37.96], [-5.17, 2.6, 37.96], [-2.53, 7.76, 36.61], [0.83, 6.1, 36.61], [-0.84, 6.95, 35.16], [-2.58, 3.45, 35.16], [-6.89, 3.45, 33.69], [-3.42, 1.74, 33.43], [1.72, 7.37, 31.94], [-5.11, 3.01, 31.95], [1.63, 5.12, 31.32]], "relaxed_positions_A": [[-1.73, 5.18, 7.35], [-0.0, 6.91, 7.38], [-3.45, 3.46, 9.73], [-1.73, 5.18, 9.71], [-1.73, 5.18, 12.18], [0.0, 3.46, 12.18], [0.0, 6.91, 14.62], [-1.73, 5.18, 14.62], [-1.73, 5.18, 17.07], [-3.46, 6.91, 17.07], [-3.46, 3.46, 19.51], [-1.73, 5.18, 19.51], [-1.73, 5.18, 21.95], [0.0, 3.46, 21.95], [-3.46, 3.46, 24.4], [-1.73, 5.18, 24.4], [-1.73, 5.18, 26.83], [-3.49, 6.9, 26.86], [-3.42, 3.38, 29.26], [-1.73, 5.18, 29.12], [-1.73, 8.64, 7.35], [-3.46, 3.45, 7.38], [-3.45, 6.91, 9.73], [-1.73, 8.64, 9.71], [-1.73, 8.64, 12.18], [0.0, 6.91, 12.18], [-3.46, 3.46, 14.62], [-1.73, 8.64, 14.62], [-1.73, 8.64, 17.07], [-3.46, 10.37, 17.07], [-3.46, 6.91, 19.51], [-1.73, 8.64, 19.51], [-1.73, 8.64, 21.95], [0.0, 6.91, 21.95], [-3.46, 6.91, 24.4], [-1.73, 8.64, 24.4], [-1.73, 8.67, 26.82], [0.0, 0.0, 26.9], [-3.32, 6.9, 29.27], [-1.69, 8.56, 29.06], [-5.18, 5.18, 7.35], [-3.46, 6.91, 7.38], [-6.91, 3.46, 9.73], [-5.19, 5.18, 9.71], [-5.18, 5.18, 12.18], [-3.46, 3.46, 12.18], [-3.46, 6.91, 14.62], [-5.18, 5.18, 14.62], [-5.18, 5.18, 17.07], [0.0, 3.46, 17.07], [0.0, 0.0, 19.51], [-5.18, 5.18, 19.51], [-5.18, 5.18, 21.95], [-3.46, 3.46, 21.95], [0.0, 0.0, 24.4], [-5.18, 5.18, 24.4], [-5.18, 5.19, 26.86], [0.04, 3.47, 26.86], [-3.45, 10.36, 29.36], [-5.24, 5.2, 29.43], [1.73, 5.18, 7.35], [3.45, 6.91, 7.38], [0.0, 3.46, 9.73], [1.72, 5.18, 9.71], [1.73, 5.18, 12.18], [-3.46, 6.91, 12.18], [-3.46, 10.37, 14.62], [1.73, 5.18, 14.62], [1.73, 5.18, 17.07], [0.0, 6.91, 17.07], [0.0, 3.46, 19.51], [1.73, 5.18, 19.51], [1.73, 5.18, 21.95], [-3.46, 6.91, 21.95], [0.0, 3.46, 24.4], [1.73, 5.18, 24.4], [1.73, 5.17, 26.86], [0.04, 6.88, 26.85], [-0.13, 3.47, 29.27], [1.78, 5.17, 29.43], [-1.73, 1.73, 7.35], [-0.0, 3.45, 7.38], [0.0, 6.91, 9.73], [-1.73, 1.73, 9.71], [-1.73, 1.73, 12.18], [3.46, 6.91, 12.18], [0.0, 3.46, 14.62], [-1.73, 1.73, 14.62], [-1.73, 1.73, 17.07], [-3.46, 3.46, 17.07], [0.0, 6.91, 19.51], [-1.73, 1.73, 19.51], [-1.73, 1.73, 21.95], [3.46, 6.91, 21.95], [0.0, 6.91, 24.4], [-1.73, 1.73, 24.4], [-1.72, 1.7, 26.82], [-3.49, 3.48, 26.85], [-0.03, 6.99, 29.26], [-1.77, 1.81, 29.06], [-0.85, 2.6, 53.16], [-5.79, 5.08, 53.05], [2.38, 5.31, 53.05], [-1.71, 5.19, 51.38], [-5.17, 6.92, 51.37], [-3.44, 6.06, 49.76], [0.01, 4.33, 49.76], [-0.85, 2.6, 48.43], [-4.3, 4.33, 48.43], [-6.03, 5.19, 47.08], [-4.3, 8.65, 47.08], [-1.72, 5.19, 45.48], [-5.17, 6.92, 45.48], [-3.44, 6.06, 43.88], [0.01, 4.33, 43.88], [-0.85, 2.6, 42.54], [-4.3, 4.33, 42.54], [-6.03, 5.19, 41.19], [-4.3, 8.65, 41.19], [-1.72, 5.19, 39.59], [-5.17, 6.92, 39.59], [-3.44, 6.06, 37.99], [0.01, 4.33, 37.99], [-0.9, 2.63, 36.64], [-4.26, 4.29, 36.64], [-6.07, 5.11, 35.41], [-4.27, 8.72, 35.41], [-1.72, 5.2, 33.52], [1.73, 3.46, 34.01], [-3.45, 6.64, 32.15], [-0.01, 3.75, 32.15], [-5.1, 5.21, 31.31], [-2.57, 7.78, 53.16], [-0.61, 6.8, 53.05], [-2.81, 3.58, 53.05], [-6.9, 3.47, 51.38], [-3.44, 1.74, 51.37], [-1.71, 0.87, 49.76], [-5.17, 2.6, 49.76], [-2.58, 7.78, 48.43], [0.88, 6.05, 48.43], [-0.85, 6.92, 47.08], [-2.58, 3.46, 47.08], [-6.9, 3.47, 45.48], [-3.44, 1.74, 45.48], [-1.72, 0.87, 43.88], [-5.17, 2.6, 43.88], [-2.58, 7.78, 42.54], [0.88, 6.05, 42.54], [-0.85, 6.92, 41.19], [-2.58, 3.46, 41.19], [-6.9, 3.47, 39.59], [-3.44, 1.74, 39.59], [-1.72, 0.87, 37.99], [-5.17, 2.6, 37.99], [-2.53, 7.76, 36.64], [0.83, 6.09, 36.64], [-0.84, 6.94, 35.16], [-2.59, 3.45, 35.16], [-6.89, 3.46, 33.72], [-3.43, 1.74, 33.44], [1.75, 7.42, 31.95], [-5.16, 2.96, 31.95], [1.66, 5.16, 31.31]], "largest_force_eV_per_A": 0.037}, "notes_on_the_results": {"warnings": ["AlInP₂'s bare levels, and so the dipole, are those of its partly filled plane, and may be far from a real surface's. So may the line-up, where the crystals hardly bond.", "The joined cell has rearranged, moving an atom of Al in AlInP₂ by 1.3 Å, and another search could end elsewhere.", "Another arrangement ties with the reported one, so its values could have come first.", "The comparison with measurements was made on an earlier build than this pair's runs, and wasn't repeated on theirs."]}, "run_times": ["structure search with the learned potential PET-MAD and D3 (164 atoms): 282 s on 16 vCPUs (AMD EPYC).", "r²SCAN+rVV10 potentials and edges of a bulk crystal in our DFT code, 2 runs (2 to 4 atoms): 4 to 5 s each on 16 vCPUs (AMD EPYC).", "HSE06 band edges of a bulk crystal in our DFT code, 2 runs (2 to 4 atoms): 5 to 7 s each on 16 vCPUs (AMD EPYC).", "r²SCAN+rVV10 relaxation of a slab in our DFT code, 3 runs (64 to 164 atoms): 54 to 369 s each on 16 vCPUs (AMD EPYC, Intel Xeon).", "r²SCAN+rVV10 single point of a slab in our DFT code, 3 runs (64 to 164 atoms): 52 to 264 s each on 16 vCPUs (AMD EPYC).", "structure search with the learned potential PET-MAD and D3 (164 atoms): 294 s on 16 vCPUs (AMD EPYC).", "r²SCAN+rVV10 single point of a slab in our DFT code, 2 runs (164 atoms): 122 to 127 s each on 32 vCPUs (AMD EPYC).", "r²SCAN+rVV10 single point of a slab in our DFT code (100 atoms): 120 s on 16 vCPUs (Intel Xeon).", "r²SCAN+rVV10 single point of a slab in our DFT code, 2 runs (64 atoms): 56 to 61 s each on 8 vCPUs (AMD EPYC).", "potentials and band edges of a bulk crystal in our DFT code, in r²SCAN+rVV10, 2 runs (2 to 4 atoms): 5 to 9 s each on 16 vCPUs (Intel Xeon).", "r²SCAN+rVV10 relaxation of a slab in our DFT code (164 atoms): 198 s on 16 vCPUs (AMD EPYC).", "r²SCAN+rVV10 relaxation of a slab in our DFT code (64 atoms): 219 s on 8 vCPUs (Intel Xeon).", "energies of bare slabs, with their faces cut and relaxed, in the learned potential PET-MAD with D3 (64 atoms): 41 s on 4 vCPUs (AMD EPYC).", "HSE06 band edges of YN, at listed points and over the zone, in our DFT code (2 atoms): 8 s on 16 vCPUs (Intel Xeon).", "HSE06 band edges of AlInP₂, at listed points and over the zone, in our DFT code (4 atoms): 9 s on 16 vCPUs (AMD EPYC)."]}